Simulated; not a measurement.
{"series": "Single impacts of Ar at 25 eV on a rearranged form of amorphous Si₃N₄ with NH₂ and NH, along the normal", "what_changes": "the aim", "about": "These values are gathered from the members' own records, and the series may have further members that aren't given here. A pair of members is compared in the methods that have both. The methods disagree on it if two put it in opposite orders, each by more than any stated margin, and it's otherwise too close to tell if one is within that margin. Signs are counted likewise. A percentage is null where the mean size is within the margin. Agreement between methods doesn't show that they're right.", "quantities": [{"quantity": "the share of its energy that the projectile takes away, in %", "methods_and_checks": ["Each value is from one trajectory of a neutral atom into a slab at rest, by Born–Oppenheimer dynamics in VASP in the functional that is named. It hasn't been checked against measurements. The periodic cells are small, which can change what leaves and the damage. Such cells were tested against much larger ones with Ar, on a learned potential. Where either cell lost an atom off its top, both lost as many in about 70%. The counts of broken bonds differed by 28% of their mean. Bonds are judged by distance."], "members": [{"member": "a point 0.1 Å from the highest Si atom", "note": "In r²SCAN: The Ar is reflected, and keeps 1.71 eV (6.8% of its energy). Nothing else leaves within 347 fs. Once relaxed, atoms of the slab that have moved by over 1 Å: 1 Si, 3 N and 7 H (the deepest began 2.6 Å beneath the host's top). The furthest move is 3.73 Å. Bonds between its remaining atoms that are broken: 3 Si–N and 1 N–H. New ones: 3 Si–N, 1 Si–H and 1 N–N (1.43 to 1.95 Å). Its own record lists a doubt.", "r²SCAN": 6.8}, {"member": "a point 0.1 Å from the middle of the widest gap between the top atoms", "note": "In r²SCAN: The Ar is reflected, and keeps 3.64 eV (14.6% of its energy). Nothing else leaves within 379 fs. No bond is left broken or new. Its own record lists a doubt.", "r²SCAN": 14.6}, {"member": "point 1 of an evenly scattered sequence", "note": "In r²SCAN: The Ar is reflected, and keeps 3.24 eV (13.0% of its energy). Nothing else leaves within 301 fs. No bond is left broken or new. Its own record lists a doubt.", "r²SCAN": 13.0}, {"member": "point 2 of an evenly scattered sequence", "note": "In r²SCAN: The Ar is reflected, and keeps 3.48 eV (13.9% of its energy). Nothing else leaves within 243 fs. No bond is left broken or new.", "r²SCAN": 13.9}]}, {"quantity": "the projectile's greatest depth beneath the host's highest atom, in Å", "methods_and_checks": ["Each value is from one trajectory of a neutral atom into a slab at rest, by Born–Oppenheimer dynamics in VASP in the functional that is named. It hasn't been checked against measurements."], "members": [{"member": "a point 0.1 Å from the highest Si atom", "note": "Its own record lists a doubt.", "r²SCAN": 0.25}, {"member": "a point 0.1 Å from the middle of the widest gap between the top atoms", "note": "Its own record lists a doubt.", "r²SCAN": 3.58}, {"member": "point 1 of an evenly scattered sequence", "note": "Its own record lists a doubt.", "r²SCAN": 4.14}, {"member": "point 2 of an evenly scattered sequence", "r²SCAN": 2.56}]}, {"quantity": "the greatest kinetic energy of any of the slab's atoms, in eV", "methods_and_checks": ["Each value is from one trajectory of a neutral atom into a slab at rest, by Born–Oppenheimer dynamics in VASP in the functional that is named. It hasn't been checked against measurements."], "members": [{"member": "a point 0.1 Å from the highest Si atom", "note": "Its own record lists a doubt.", "r²SCAN": 10.8}, {"member": "a point 0.1 Å from the middle of the widest gap between the top atoms", "note": "Its own record lists a doubt.", "r²SCAN": 8.56}, {"member": "point 1 of an evenly scattered sequence", "note": "Its own record lists a doubt.", "r²SCAN": 5.1}, {"member": "point 2 of an evenly scattered sequence", "r²SCAN": 3.28}]}, {"quantity": "the potential energy at the step with the greatest force on the projectile, in eV", "methods_and_checks": ["Single points in VASP on structures from one r²SCAN trajectory for each member, counted from the slab at rest and the projectile far away. All the methods share those structures, and what an impact leaves is partly chance, so their agreement doesn't make a jump between members a trend. No such energy has been checked against a measurement."], "members": [{"member": "a point 0.1 Å from the highest Si atom", "note": "Its own record lists a doubt.", "r²SCAN": 7.67, "r²SCAN+rVV10": 7.57, "PBEsol": 7.15, "RPBE": 7.9}, {"member": "a point 0.1 Å from the middle of the widest gap between the top atoms", "note": "Its own record lists a doubt.", "r²SCAN": 9.3, "r²SCAN+rVV10": 9.12, "PBEsol": 8.7, "RPBE": 9.81, "HSE06": 9.32}, {"member": "point 1 of an evenly scattered sequence", "note": "Its own record lists a doubt.", "r²SCAN": 8.36, "r²SCAN+rVV10": 8.14, "PBEsol": 7.72, "RPBE": 9.05, "HSE06": 8.37}, {"member": "point 2 of an evenly scattered sequence", "r²SCAN": 13.89, "r²SCAN+rVV10": 13.69, "PBEsol": 13.1, "RPBE": 14.51, "HSE06": 13.88}], "agreement": {"margin": 0.2, "all methods": {"on_each_member's_sign": {"agree": 4, "disagree": 0}, "on_each_pair's_order": {"agree": 6, "disagree": 0}}, "r²SCAN+rVV10 against r²SCAN": {"on_each_member's_sign": {"agree": 4, "disagree": 0}, "on_each_pair's_order": {"agree": 6, "disagree": 0}, "mean_difference": -0.175, "mean_absolute_difference_as_percent_of_the_mean_size": 1.8, "mean_absolute_difference_in_changes_between_members_as_percent_of_their_mean_size": 1.9}, "PBEsol against r²SCAN": {"on_each_member's_sign": {"agree": 4, "disagree": 0}, "on_each_pair's_order": {"agree": 6, "disagree": 0}, "mean_difference": -0.638, "mean_absolute_difference_as_percent_of_the_mean_size": 6.5, "mean_absolute_difference_in_changes_between_members_as_percent_of_their_mean_size": 4.3}, "RPBE against r²SCAN": {"on_each_member's_sign": {"agree": 4, "disagree": 0}, "on_each_pair's_order": {"agree": 6, "disagree": 0}, "mean_difference": 0.513, "mean_absolute_difference_as_percent_of_the_mean_size": 5.2, "mean_absolute_difference_in_changes_between_members_as_percent_of_their_mean_size": 7.6}, "HSE06 against r²SCAN": {"on_each_member's_sign": {"agree": 3, "disagree": 0}, "on_each_pair's_order": {"agree": 3, "disagree": 0}, "mean_difference": 0.00667, "mean_absolute_difference_as_percent_of_the_mean_size": 0.1, "mean_absolute_difference_in_changes_between_members_as_percent_of_their_mean_size": 0.5}}}]}